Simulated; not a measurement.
{"formula": "Ra2Ca(BO3)2", "space_group": "C2/m", "property": "Bader charges", "method": {"name": "r²SCAN, with Bader's analysis of the density", "program": "our DFT code", "known_error": "In our tests on over 100 crystals, our DFT code's and VASP's mean charges of an element differed by 0.01 e in the median, and by about 0.3 e at most, in perchlorates, where our DFT code's match a calculation with all the electrons."}, "notes": ["A Bader charge is not an oxidation state: in a salt it's usually smaller, and in an alloy it also counts how the atoms share the space.", "Our own script averages the atoms' charges, and gives any maximum of the density on a bond between two like atoms of a non-metal or metalloid to those atoms.", "The values leave out spin–orbit coupling.", "The remaining notes are on the crystal's structure and ground state.", "Nearly all the compounds of Ra from which the hull is built are copies of like elements' compounds, so a missing competing phase is likelier than usual.", "The gap in r²SCAN is typically 20 to 30% too narrow, by our tests."], "structure": {"cell": {"a": 9.83, "b": 5.547, "c": 6.706, "beta": 119.14}, "sites": [["Ra", "4i", 0.2158, 0, 0.6815], ["Ca", "2a", 0, 0, 0], ["B", "4i", 0.4283, 0, 0.2401], ["O", "4i", 0.274, 0, 0.1908], ["O", "8j", -0.0047, 0.2838, 0.7415]], "relaxed_in": "r²SCAN", "starting_structure": "a guess, made by putting other elements into another crystal's structure, with its cell estimated from like compounds, by learned potentials and a fit to DFT's volumes"}, "values": {"mean_charges_e": {"Ra": 1.64, "Ca": 1.61, "B": 2.39, "O": -1.61}, "mean_basin_volumes_Å3": {"Ra": 26.2, "Ca": 11.4, "B": 1.6, "O": 15.4}}, "ground_state": {"method": "r²SCAN", "program": "our DFT code", "energy_above_hull_meV_per_atom": 0, "magnetic_order": "none"}, "run_times": {"this_property": ["Our DFT code, r²SCAN single point with Bader charges (11 atoms, 240 k-points): 32 s on 4 vCPUs (Intel Xeon)."]}}